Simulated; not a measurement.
{"material": "amorphous As₃₈Ge₁₃Te₄₉", "family": "chalcogenide glasses", "design": {"Ge": 13, "As": 38, "Sb": 0, "Si": 0, "Ga": 0, "chalcogens": {"Te": 100}}, "nominal_atomic_percent": {"As": 38, "Ge": 13, "Te": 49.0}, "method": "One small cell of this glass, which a learned potential quenched from the melt. r²SCAN-D3 in the DFT code relaxed the atoms without spin, in a cell whose volume the potential had set, and HSE06 was run on the result. A gap lies between a cell's highest filled and lowest empty levels at Γ. The gap without tail states leaves about four orbitals per hundred atoms out of each band. The formation energy is from the elements' crystals, with no correction. The quench is many orders of magnitude faster than any real melt's, and the glass has no hydrogen or pores, so a deposited film may be denser or lighter. This composition may crystallise or unmix when it is really melted. In tests r²SCAN-D3 lowered the potential's resting cells by 20 to 75 meV/atom, so the potential's structures are approximate.", "check_against_measurements": "None of these values has been checked against measurements.", "atoms_in_the_cell": {"As": 30, "Ge": 11, "Te": 39}, "shows_crystalline_order": false, "formation_energy_ev_per_atom": 0.094, "r2scan_gap_ev": 0.722, "r2scan_gap_without_tail_states_ev": 1.086, "hse06_gap_ev": 0.995, "hse06_gap_without_tail_states_ev": 1.432, "relaxation": {"converged": true, "steps": 12, "energy_change_ev": -2.984, "largest_force_left_ev_per_angstrom": 0.042}, "structure_from_the_learned_potential": {"cubic_cell_side_angstrom": 13.711, "positions_angstrom": {"As": [[9.809, 5.69, 13.711], [6.896, 13.484, 5.34], [1.653, 8.819, 8.516], [6.011, 6.861, 0.057], [12.56, 2.924, 3.296], [8.305, 12.282, 0.512], [9.987, 3.287, 6.244], [4.635, 6.398, 10.114], [11.688, 9.539, 7.56], [5.75, 12.069, 10.925], [2.811, 5.901, 13.558], [3.809, 5.284, 7.319], [12.77, 7.024, 11.244], [7.938, 13.283, 10.636], [11.866, 2.491, 7.649], [11.346, 5.409, 6.042], [11.879, 3.701, 11.396], [0.701, 4.832, 8.421], [8.921, 11.431, 11.97], [7.635, 0.909, 13.612], [13.369, 3.965, 6.31], [5.326, 0.364, 0.667], [13.508, 7.851, 7.184], [12.171, 6.759, 0.082], [6.535, 4.45, 13.419], [2.602, 5.446, 11.104], [2.44, 9.052, 12.392], [12.169, 5.271, 9.494], [13.491, 9.617, 0.791], [5.549, 6.725, 2.559]], "Ge": [[0.496, 9.096, 5.134], [13.41, 1.823, 10.848], [1.429, 7.575, 10.679], [8.806, 1.87, 1.886], [9.243, 5.845, 2.443], [12.938, 10.6, 12.284], [6.283, 4.724, 10.954], [6.869, 10.92, 7.753], [13.325, 0.144, 0.996], [0.087, 12.402, 4.126], [11.002, 1.588, 4.706]], "Te": [[7.785, 7.862, 3.292], [11.308, 12.718, 12.518], [4.776, 0.516, 3.972], [9.181, 13.639, 3.671], [12.182, 13.424, 9.941], [8.423, 7.872, 13.271], [1.508, 2.398, 9.069], [4.296, 0.298, 11.925], [6.678, 10.864, 5.162], [3.008, 4.065, 5.059], [9.545, 2.82, 10.6], [8.633, 5.389, 10.03], [6.825, 2.837, 7.251], [11.489, 9.167, 10.556], [0.969, 1.355, 3.138], [4.826, 8.809, 11.186], [1.456, 7.483, 3.279], [3.321, 1.54, 6.139], [4.695, 12.145, 8.534], [3.517, 7.871, 6.886], [4.121, 3.633, 0.333], [5.846, 11.478, 0.941], [0.33, 4.899, 0.308], [6.343, 5.45, 6.588], [11.165, 10.3, 1.756], [1.325, 11.639, 1.542], [12.339, 0.138, 6.412], [11.221, 2.534, 1.023], [5.563, 2.524, 9.73], [7.497, 8.666, 8.971], [11.63, 6.18, 3.547], [11.828, 10.212, 4.521], [8.876, 12.534, 8.28], [3.819, 8.762, 2.561], [1.169, 1.41, 12.948], [9.531, 8.084, 7.122], [7.752, 3.826, 3.226], [1.949, 11.19, 5.619], [1.517, 11.223, 11.217]]}}, "structure_relaxed_by_dft": {"cubic_cell_side_angstrom": 13.711, "positions_angstrom": {"As": [[9.73, 5.728, 0.349], [6.944, 13.581, 5.306], [1.973, 8.847, 8.388], [5.919, 6.895, 0.451], [12.372, 2.737, 3.127], [8.258, 12.45, 0.292], [9.809, 2.662, 6.3], [4.779, 6.42, 10.285], [11.992, 9.823, 7.494], [5.996, 12.09, 10.862], [2.505, 6.0, 13.555], [4.105, 5.181, 7.234], [13.109, 7.091, 11.34], [8.074, 13.519, 10.508], [11.887, 2.098, 7.589], [10.721, 4.92, 6.279], [11.917, 3.853, 11.361], [0.624, 4.854, 8.185], [8.845, 11.536, 11.757], [7.373, 1.031, 13.486], [12.981, 3.905, 6.312], [5.023, 0.338, 0.417], [13.699, 7.975, 7.221], [11.98, 6.711, 1.034], [6.421, 4.506, 0.111], [2.644, 5.507, 11.114], [2.554, 9.342, 12.116], [12.395, 5.487, 9.606], [13.444, 9.589, 0.606], [5.517, 6.716, 2.93]], "Ge": [[0.643, 9.16, 5.162], [13.386, 1.935, 10.803], [1.642, 7.675, 10.537], [8.482, 1.863, 1.898], [9.125, 5.745, 2.802], [12.92, 10.523, 12.074], [6.396, 4.89, 11.37], [7.036, 11.007, 7.672], [13.588, 0.036, 0.632], [0.119, 12.265, 3.733], [10.919, 1.319, 4.593]], "Te": [[7.74, 7.763, 3.822], [11.247, 12.513, 12.684], [4.893, 0.551, 3.781], [8.995, 13.452, 3.496], [12.014, 13.57, 10.027], [8.262, 7.909, 13.563], [1.418, 2.489, 8.957], [4.003, 13.62, 11.76], [6.607, 10.997, 5.105], [2.985, 4.232, 5.045], [9.769, 2.991, 10.048], [8.765, 5.54, 10.434], [7.019, 2.698, 7.946], [11.377, 8.96, 10.674], [0.853, 1.151, 2.885], [5.005, 8.929, 11.206], [1.558, 7.552, 3.262], [3.347, 1.602, 5.797], [4.862, 12.109, 8.519], [3.788, 7.742, 6.816], [3.916, 3.86, 0.629], [5.854, 11.556, 0.834], [0.078, 4.803, 0.409], [6.719, 5.221, 6.787], [11.136, 10.512, 1.309], [1.443, 11.601, 1.209], [12.355, 13.575, 6.172], [10.913, 2.35, 0.939], [5.396, 2.798, 10.162], [7.688, 8.723, 8.729], [11.538, 5.842, 3.766], [11.851, 9.972, 4.769], [8.956, 12.736, 8.143], [3.942, 8.844, 2.804], [1.361, 1.55, 12.757], [9.763, 8.53, 6.88], [7.624, 3.673, 3.62], [2.088, 11.317, 5.346], [1.281, 11.234, 10.652]]}}, "run_times": ["a learned potential's quench at 0.5 K/ps in LAMMPS, 4 melts to a run, 4 runs (400 atoms): 4,374 to 6,555 s each on 4 vCPUs (AMD EPYC, Intel Xeon).", "a learned potential's quench of 6 small cells in LAMMPS (79 atoms): 170 s on 4 vCPUs (Intel Xeon).", "r²SCAN-D3 relaxation, 6 runs (78 to 80 atoms): 113 to 509 s each on 16 vCPUs (AMD EPYC, Intel Xeon).", "r²SCAN-D3 single point, 6 runs (78 to 80 atoms): 14 to 33 s each on 16 vCPUs (AMD EPYC, Intel Xeon).", "HSE06 single point, 6 runs (78 to 80 atoms): 34 to 54 s each on 16 vCPUs (AMD EPYC, Intel Xeon)."]}